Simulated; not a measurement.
{"formula": "Rb5SrNbP4", "space_group": "Cc", "property": "effective masses", "method": {"name": "r²SCAN+rVV10 without spin–orbit coupling or phonons, as the bare bands' conductivity masses, averaged over each edge's carriers at 300 K", "program": "The DFT code and BoltzTraP2 26.3.1"}, "notes": ["A carrier's mass is the harmonic mean over directions.", "The distance to the next band is the least at one k-point, among the states within 0.1 eV of the edge.", "Coordinates of k are in the reciprocal axes of the conventional cell.", "The remaining notes are on the crystal's structure and ground state.", "The gap in r²SCAN+rVV10 is typically 20 to 30% too narrow, by our tests."], "caution": "Some of these results are doubtful; see the notes after them.", "structure": {"cell": {"a": 10.354, "b": 18.153, "c": 7.848, "beta": 94.24}, "sites": [["Rb", "4a", 0, 0.0286, 0], ["Rb", "4a", 0.0071, 0.3628, 0.3097], ["Rb", "4a", 0.231, 0.4284, 0.7577], ["Rb", "4a", 0.2943, 0.0678, 0.3425], ["Rb", "4a", 0.2975, 0.2659, 0.4974], ["Sr", "4a", 0.2022, 0.2352, 0.005], ["Nb", "4a", 0.0038, 0.1712, 0.6021], ["P", "4a", 0.0227, 0.1741, 0.2977], ["P", "4a", 0.1912, 0.1103, 0.736], ["P", "4a", 0.3036, 0.3888, 0.1641], ["P", "4a", 0.4971, 0.2042, 0.2093]], "relaxed_in": "r²SCAN+rVV10", "starting_structure": "a guess, made by putting other elements into another crystal's structure, and relaxing or resizing it with learned potentials"}, "values": {"electron_mass_mₑ": 3.3, "electron_masses_by_direction_mₑ": {"at 2° from c": 1.8, "along b": 4.2, "at 2° from the normal to the bc plane": 10}, "electron_density_of_states_mass_mₑ": 4.1, "effective_density_of_conduction_states_at_300_K_per_cm3": 2e+20, "conduction_bottom_at": "zone-boundary point k = (0, 1, 0)", "distance_to_the_next_conduction_band_eV": 0.42, "hole_mass_mₑ": 3.6, "hole_masses_by_direction_mₑ": {"at 14° from [10−1]": 2.5, "along b": 4.5, "at 22° from the normal to the ab plane": 5.0}, "hole_density_of_states_mass_mₑ": 3.3, "effective_density_of_valence_states_at_300_K_per_cm3": 1.5e+20, "valence_top_at": "Γ", "distance_to_the_next_valence_band_eV": 0.05}, "ground_state": {"method": "r²SCAN+rVV10", "program": "dft", "energy_above_hull_meV_per_atom": 0, "magnetic_order": "none"}, "notes_on_the_results": {"on_the_method": {"known_error": "We have no test on bands as narrow as its electrons' and holes', whose masses depend strongly on the functional, and whose real carriers often hop as small polarons."}}, "run_times": {"this_property": ["r²SCAN+rVV10 single point with band energies, 5 runs (22 atoms, 12 k-points): from 18 s (bands at 27 k-points) to 2.7 min (bands at 320 k-points) on 16 vCPUs (Intel Xeon), summing to 6.9 min.", "BoltzTraP2, band interpolation and Boltzmann transport (22 atoms, 8 bands, 271 irreducible k-points): 5 s on 4 vCPUs (AMD EPYC).", "Together these used 1.8 vCPU-hours."]}}